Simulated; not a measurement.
{"series": "Adsorption of HCOOH on α-Al₂O₃(0001)", "what_changes": "how the surface is ended", "about": "These values are gathered from the members' own records, and the series may have further members that aren't given here. A pair of members is compared in the methods that have both. The methods disagree on it if two put it in opposite orders, each by more than any stated margin, and it's otherwise too close to tell if one is within that margin. Signs are counted likewise. A percentage is null where the mean size is within the margin. Agreement between methods doesn't show that they're right.", "quantities": [{"quantity": "adsorption energy, in eV", "methods_and_checks": ["Plane-wave PAW DFT, with one adsorbate in a periodic slab's cell. A learned potential proposed the poses, r²SCAN+rVV10 relaxed the best, and the other functionals took its lowest structure, which they relaxed again on metals and left as it was elsewhere, so another form may be lower in them. Each value is for the lowest structure found in which the adsorbate stays whole, counted from the clean slab and the free adsorbate, and is negative for binding. A member that reacted in every start, or in effect in its lowest structure, is missing. Reactions weren't searched for and no barrier was calculated, so a member with no remark on a lower product may be only metastable too. Members can also differ in their cell, as each one's coverage shows, and unlike surfaces in their slab's thickness and in how fully they're ended."], "members": [{"member": "bare α-Al₂O₃(0001)", "note": "0.7 per nm²; O bonded to the surface's Al at 1.90 Å; the search also met a lower product of a reaction, at -2.42 eV in r²SCAN+rVV10", "r²SCAN+rVV10": -1.53, "rev-vdW-DF2": -1.35, "RPBE-D3": -1.24, "HSE06-D3": -1.53, "ωB97M-V": -1.53}, {"member": "fluorinated α-Al₂O₃(0001), with 15.3 bridging F per nm²", "note": "0.7 per nm²; no bond to the surface; its class is unchecked against measurements", "r²SCAN+rVV10": -0.28, "rev-vdW-DF2": -0.21, "RPBE-D3": -0.24, "HSE06-D3": -0.26, "ωB97M-V": -0.27}, {"member": "hydroxylated α-Al₂O₃(0001), with 15.3 bridging OH per nm²", "note": "0.7 per nm²; hydrogen-bonded; its class is unchecked against measurements", "r²SCAN+rVV10": -1.03, "rev-vdW-DF2": -0.97, "RPBE-D3": -0.94, "HSE06-D3": -1.01, "ωB97M-V": -0.94}], "agreement": {"margin": 0.05, "all methods": {"on_each_member's_sign": {"agree": 3, "disagree": 0}, "on_each_pair's_order": {"agree": 3, "disagree": 0}}, "rev-vdW-DF2 against r²SCAN+rVV10": {"on_each_member's_sign": {"agree": 3, "disagree": 0}, "on_each_pair's_order": {"agree": 3, "disagree": 0}, "mean_difference": 0.103, "mean_absolute_difference_as_percent_of_the_mean_size": 10.9, "mean_absolute_difference_in_changes_between_members_as_percent_of_their_mean_size": 9.6}, "RPBE-D3 against r²SCAN+rVV10": {"on_each_member's_sign": {"agree": 3, "disagree": 0}, "on_each_pair's_order": {"agree": 3, "disagree": 0}, "mean_difference": 0.14, "mean_absolute_difference_as_percent_of_the_mean_size": 14.8, "mean_absolute_difference_in_changes_between_members_as_percent_of_their_mean_size": 20.0}, "HSE06-D3 against r²SCAN+rVV10": {"on_each_member's_sign": {"agree": 3, "disagree": 0}, "on_each_pair's_order": {"agree": 3, "disagree": 0}, "mean_difference": 0.0133, "mean_absolute_difference_as_percent_of_the_mean_size": 1.4, "mean_absolute_difference_in_changes_between_members_as_percent_of_their_mean_size": 1.6}, "ωB97M-V against r²SCAN+rVV10": {"on_each_member's_sign": {"agree": 3, "disagree": 0}, "on_each_pair's_order": {"agree": 3, "disagree": 0}, "mean_difference": 0.0333, "mean_absolute_difference_as_percent_of_the_mean_size": 3.5, "mean_absolute_difference_in_changes_between_members_as_percent_of_their_mean_size": 7.2}}}]}